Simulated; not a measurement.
{"material": "Fd-3m PrPt₂(100) on Cmc2₁ Bi₂GeO₅(100)", "family": "metals on semiconductors and insulators", "design": {"substrate": "Bi2GeO5", "film": "PrPt2", "fit": 1}, "method": "One abrupt interface between two stoichiometric slabs in vacuum, at 0 K, with the film strained to the substrate. Indices are on the axes of each space group's standard setting. Each crystal was relaxed beforehand in r²SCAN+rVV10 in VASP. The learned potential PET-MAD ranked its faces and endings, and with D3 chose the arrangement, and but for magnetic metals and some other magnets set the film's thinning and inner displacements and each slab's far face, which DFT holds as they are. r²SCAN+rVV10 in our DFT code (PAW, 480 eV, dipole correction) relaxed up to 6 Å on each side of the interface, and the same atoms of each slab alone, for up to three pairs of endings. The values are those of the pair with the highest work of separation less the cost of its two cuts, which is the potential's less what the bare slabs gain in DFT. Band edges are those of the unstrained bulk crystals in HSE06, plus any spin–orbit shift, lined up by the atoms' potentials in each slab's middle, and followed to the interface along any field there. The spin–orbit shifts of Bi₂GeO₅ are HSE06's own, on that build. They're how far the whole zone's edges move, against the mean potential, when the coupling is turned on.", "check_against_measurements": {"summary": "The barriers were compared with published measurements on 249 pairs, whatever face was measured and with a pair's two barriers related by its measured gap, and were 0.45 eV off for electrons and 0.53 for holes (root mean square), with the largest misses on wide gaps. Their differences between two substrates under one metal beat predicting none, though for electrons only narrowly without the gaps of over 5 eV, but those between two metals on one substrate didn't: they were 0.44 eV off against 0.38, though 70% of those measured at 0.2 eV or more had the right sign. The works were compared with those of 62 pairs, mostly from liquid drops on ceramics or glass and then raised by 28% (the median by which the solid metals' calculated surface energies exceed their liquids' measured surface tensions), and were 0.76 J/m² too high on average, most of all on nitrides, SiC and diamond, and their differences were worse than predicting none (1.04 against 0.54 J/m²). The dipole is unchecked. Where two metals' barriers were calculated to differ by 0.65 eV or more, the measured difference was typically a third of that, so a ranking of metals is the calculation's, and may not hold in real contacts. The 25 electron barriers that were calculated at 0.6 eV or less, with 1.5 eV or more for holes, were 0.5 eV too low on average. About a fifth of the library was added after this comparison: most of its magnets, ordered alloys and semimetals, every crystal of over 24 atoms, and those with Pr, Nd or a noble gas. Eleven electron barriers with those metals, seven of them Cr's, were then 0.77 eV off, or 0.43 without Cr on BN, which was 2.2 eV too low. Three more were stopped unfinished.", "properties": {"electron barrier": {"bar": "missed, with an error in a change of substrate of 0.63 eV, against a bar of 0.40 and 1.31 for predicting no change", "least_change_taken_as_resolved": "0.65 eV"}, "hole barrier": {"bar": "missed, with an error in a change of substrate of 0.80 eV, against a bar of 0.40 and 1.71 for predicting no change", "least_change_taken_as_resolved": "0.8 eV"}}, "failed": {"a barrier's change between two metals on one substrate": "an error of 0.44 eV, against a bar of 0.40 and 0.38 for predicting no change", "work of separation": "an error in a change of 1.04 J/m², against a bar of 0.45 and 0.54 for predicting no change"}}, "known_limit": "Against measurements of liquid metals on crystals with a gap, this method's works of separation did worse than predicting no change. They are those of ideal, clean faces, and can be many times the measured ones, above all on diamond, SiC and nitrides. Our DFT code often warns that a k-mesh, which is shifted off Γ, lacks the crystal's symmetry. For 107 bulk crystals with that warning, the HSE06 gaps were within 0.1 eV of VASP's. Its effect on the slabs is untested.", "warnings": ["The 4f electrons of Pr are held in the core, as for a trivalent atom, by pslibrary's PAW files with an added f projector that was set by agreement with VASP.", "Nothing tests how far the two crystals would react in time, or whether this interface could be grown. Other faces, endings or oxygen contents can give very different values."], "caution": "Some of these results are doubtful; see the notes after them.", "substrate": {"formula": "Bi2GeO5", "space_group": "Cmc2_1", "lattice_lengths_A": [15.671, 5.484, 5.356], "face": "(100)", "cells_in_the_ending": 1, "outer_planes_before_relaxing": "O₂, Bi₂ at 1.3 Å, O₂ at 2.4 Å (the cut goes through a plane of O₄, and leaves it partly filled, with O₂)", "on_the_relaxed_bare_face": "each element's outermost atom lies at a depth of 0.0 Å for O, 0.9 Å for Bi and 3.5 Å for Ge", "hse06_gap_eV": 3.43, "r2scan_rvv10_gap_without_spin_orbit_coupling_eV": 2.92, "spin_orbit_coupling_included": true, "bare_ionisation_energy_eV": 8.15, "bare_electron_affinity_eV": 4.72}, "film": {"formula": "PrPt2", "space_group": "Fd-3m", "lattice_lengths_A": [7.769, 7.769, 7.769], "face": "(100)", "cells_in_the_ending": 1, "outer_planes_before_relaxing": "Pt₂, Pr at 1.0 Å, Pt₂ at 1.9 Å, Pr at 2.9 Å", "on_the_relaxed_bare_face": "each element's outermost atom lies at a depth of 0.0 Å for Pt and 0.5 Å for Pr", "note": "The lattice lengths are the unstrained crystal's, and the bare levels the strained film's.", "bare_work_function_eV": 4.25}, "fit": "1 cell of PrPt₂(100) on 1 of Bi₂GeO₅(100), with [01-1] along [001], in 29.4 Å² and 66 atoms; the film is strained by −0.2% and −2.5% in the plane and +1.9% along its normal", "values": {"electron_barrier_eV": null, "hole_barrier_eV": null, "work_of_separation_J_per_m2": null, "shortest_distance_across_A": null, "interface_dipole_eV": null}, "standard_errors": {"work_of_separation_J_per_m2": null, "electron_barrier_eV": null, "hole_barrier_eV": null, "interface_dipole_eV": null, "shortest_distance_across_A": null}, "definitions": {"electron_barrier_eV": "The substrate's conduction edge less the Fermi level.", "hole_barrier_eV": "The Fermi level less the substrate's valence edge.", "work_of_separation_J_per_m2": "The energy to part the interface into two relaxed slabs, with the film still strained.", "shortest_distance_across_A": "The shortest distance between an atom of the substrate and one of the film.", "interface_dipole_eV": "How far joining raises the film's levels against the substrate's, from where a common vacuum level puts them.", "standard_errors": "Rough allowances for tied endings, a field in a slab, charge in r²SCAN's bands or a semimetal's gap on the k-mesh. They aren't statistical, and leave out the method's own error."}, "search": ["Bi₂GeO₅ ends, before relaxing and in one cell of its face, in O₂, Bi₂ at 1.3 Å, O₂ at 2.4 Å (the cut goes through a plane of O₄, and leaves it partly filled, with O₂)", "PrPt₂ ends, before relaxing and in one cell of its face, in Pt₂, Pr at 1.0 Å, Pt₂ at 1.9 Å, Pr at 2.9 Å", "the potential has no spin, and was given La in place of Pr"], "other_endings": null, "bonding": null, "structure": {"cell_A": [[5.356, 0.0, 0.0], [0.0, 5.484, 0.0], [0.0, 0.0, 50.4]], "symbols": "O O Bi Bi O O Ge Ge O O O O Bi Bi O O O O Bi Bi O O Ge Ge O O O O Bi Bi O O O O Bi Bi O O Ge Ge O O O O Bi Bi O O Pr Pt Pt Pr Pt Pt Pr Pt Pt Pr Pt Pt Pr Pt Pt Pr Pt Pt", "substrate_atoms": 48, "positions_from_the_learned_potential_A": [[1.81, 4.87, 7.63], [4.49, 0.64, 7.63], [5.33, 4.47, 8.52], [2.65, 1.03, 8.52], [3.41, 5.01, 10.01], [0.73, 0.48, 10.01], [0.23, 1.7, 11.13], [2.9, 3.8, 11.13], [3.95, 2.35, 10.84], [1.27, 3.14, 10.84], [0.36, 1.16, 12.77], [3.04, 4.34, 12.77], [2.69, 1.23, 13.77], [0.02, 4.26, 13.77], [4.14, 0.05, 15.04], [1.46, 5.43, 15.04], [1.46, 2.69, 15.07], [4.14, 2.79, 15.07], [0.02, 1.52, 16.34], [2.69, 3.97, 16.34], [3.13, 1.81, 17.45], [0.45, 3.68, 17.45], [0.17, 4.46, 18.97], [2.84, 1.03, 18.97], [3.81, 4.99, 18.97], [1.13, 0.49, 18.97], [0.45, 3.68, 20.49], [3.13, 1.81, 20.49], [2.69, 3.97, 21.61], [0.02, 1.52, 21.61], [4.14, 2.79, 22.88], [1.46, 2.69, 22.88], [1.46, 5.43, 22.91], [4.14, 0.05, 22.91], [0.02, 4.26, 24.18], [2.69, 1.23, 24.18], [3.07, 4.44, 25.22], [0.4, 1.04, 25.28], [0.18, 1.74, 26.84], [2.86, 3.8, 26.81], [3.86, 2.32, 27.01], [1.17, 3.24, 26.99], [0.59, 0.8, 28.23], [3.25, 4.83, 28.14], [2.52, 1.36, 29.72], [5.19, 4.4, 29.29], [4.25, 0.38, 30.51], [1.52, 5.18, 30.56], [0.3, 3.08, 42.77], [2.98, 1.67, 41.79], [2.98, 4.5, 41.8], [0.29, 0.34, 40.83], [4.32, 3.09, 39.87], [1.63, 3.09, 39.86], [2.98, 0.35, 38.82], [0.3, 4.46, 37.85], [0.3, 1.72, 37.85], [2.99, 3.09, 36.83], [1.64, 0.33, 35.9], [4.32, 0.38, 35.87], [0.32, 3.09, 34.73], [2.95, 1.68, 33.92], [2.97, 4.42, 33.98], [0.25, 0.38, 32.39], [4.45, 3.12, 32.04], [1.78, 2.99, 31.91]], "relaxed_positions_A": [[1.81, 4.87, 7.63], [4.49, 0.64, 7.63], [5.33, 4.47, 8.52], [2.65, 1.03, 8.52], [3.41, 5.01, 10.01], [0.73, 0.48, 10.01], [0.23, 1.7, 11.13], [2.9, 3.8, 11.13], [3.95, 2.35, 10.84], [1.27, 3.14, 10.84], [0.36, 1.16, 12.77], [3.04, 4.34, 12.77], [2.69, 1.23, 13.77], [0.02, 4.26, 13.77], [4.14, 0.05, 15.04], [1.46, 5.43, 15.04], [1.46, 2.69, 15.07], [4.14, 2.79, 15.07], [0.02, 1.52, 16.34], [2.69, 3.97, 16.34], [3.13, 1.81, 17.45], [0.45, 3.68, 17.45], [0.17, 4.46, 18.97], [2.84, 1.03, 18.97], [3.81, 4.99, 18.97], [1.13, 0.49, 18.97], [0.45, 3.68, 20.49], [3.13, 1.81, 20.49], [2.69, 3.97, 21.61], [0.02, 1.52, 21.61], [4.14, 2.79, 22.88], [1.46, 2.69, 22.88], [1.46, 5.43, 22.91], [4.14, 0.05, 22.91], [0.02, 4.26, 24.18], [2.69, 1.23, 24.18], [3.07, 4.46, 25.22], [0.4, 1.01, 25.24], [0.17, 1.72, 26.8], [2.85, 3.78, 26.8], [3.83, 2.28, 26.92], [1.14, 3.22, 26.91], [0.56, 0.79, 28.21], [3.2, 4.74, 28.19], [2.52, 1.35, 29.72], [5.2, 4.41, 29.3], [4.25, 0.38, 30.52], [1.51, 5.19, 30.58], [0.28, 3.13, 42.66], [2.96, 1.72, 41.68], [2.97, 4.55, 41.69], [0.28, 0.39, 40.72], [4.31, 3.14, 39.76], [1.61, 3.14, 39.75], [2.96, 0.4, 38.71], [0.28, 4.51, 37.74], [0.28, 1.77, 37.74], [2.97, 3.14, 36.78], [1.65, 0.37, 35.82], [4.32, 0.45, 35.78], [0.3, 3.14, 34.74], [2.91, 1.72, 33.87], [2.97, 4.45, 33.93], [0.26, 0.45, 32.41], [4.46, 3.15, 32.04], [1.79, 3.07, 31.87]], "largest_force_eV_per_A": 0.057}, "notes_on_the_results": {"warnings": ["Bi₂GeO₅'s bare levels, and so the dipole, are those of its partly filled plane, and may be far from a real surface's. So may the line-up, where the crystals hardly bond.", "The comparison with measurements had no search of the whole zone, and took every spin–orbit shift from r²SCAN, so it doesn't test how the edges of Bi₂GeO₅ are found here.", "Another pair of endings ties with the first, in this ranking or in the potential's alone, so its values could have come first."], "why_null": "Values of electron_barrier_eV, hole_barrier_eV, work_of_separation_J_per_m2, shortest_distance_across_A, interface_dipole_eV, other_endings and bonding that aren't known to be sound are left out."}, "run_times": ["structure search with the learned potential PET-MAD and D3 (66 atoms): 225 s on 16 vCPUs (AMD EPYC).", "r²SCAN+rVV10 potentials and edges of a bulk crystal in our DFT code (16 atoms): 19 s on 16 vCPUs (AMD EPYC).", "HSE06 band edges of a bulk crystal in our DFT code (16 atoms): 34 s on 16 vCPUs (Intel Xeon).", "r²SCAN+rVV10 relaxation of a slab in our DFT code, 5 runs (18 to 66 atoms): 42 to 395 s each on 16 vCPUs (AMD EPYC, Intel Xeon).", "r²SCAN+rVV10 single point of a slab in our DFT code, 5 runs (18 to 66 atoms): 22 to 450 s each on 16 vCPUs (AMD EPYC, Intel Xeon).", "HSE06 band edges of Bi₂GeO₅, at listed points and over the zone, in our DFT code (16 atoms): 24 s on 16 vCPUs (Intel Xeon).", "HSE06 band edges of Bi₂GeO₅ over the zone, without and with spin–orbit coupling, each started from r²SCAN, in our DFT code (16 atoms): 368 s on 16 vCPUs (Intel Xeon)."]}